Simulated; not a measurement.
{"material": "Pm-3m RuAl(111) on P-3m1 HfSe₂(0001)", "family": "metals on semiconductors and insulators", "design": {"substrate": "HfSe2", "film": "RuAl", "fit": 1}, "method": "One abrupt interface between two stoichiometric slabs in vacuum, at 0 K, with the film strained to the substrate. Indices are on the axes of each space group's standard setting. Each crystal was relaxed beforehand in r²SCAN+rVV10 in VASP. The learned potential PET-MAD ranked its faces and endings, and with D3 chose the arrangement, and but for magnetic metals and some other magnets set the film's thinning and inner displacements and each slab's far face, which DFT holds as they are. r²SCAN+rVV10 in our DFT code (PAW, 480 eV, dipole correction) relaxed up to 6 Å on each side of the interface, and the same atoms of each slab alone, for up to three pairs of endings. The values are those of the pair with the highest work of separation less the cost of its two cuts, which is the potential's less what the bare slabs gain in DFT. Band edges are those of the unstrained bulk crystals in HSE06, plus any spin–orbit shift from r²SCAN in VASP, lined up by the atoms' potentials in each slab's middle, and followed to the interface along any field there.", "check_against_measurements": {"summary": "The barriers were compared with published measurements on 249 pairs, whatever face was measured and with a pair's two barriers related by its measured gap, and were 0.45 eV off for electrons and 0.53 for holes (root mean square), with the largest misses on wide gaps. Their differences between two substrates under one metal beat predicting none, though for electrons only narrowly without the gaps of over 5 eV, but those between two metals on one substrate didn't: they were 0.44 eV off against 0.38, though 70% of those measured at 0.2 eV or more had the right sign. The works were compared with those of 62 pairs, mostly from liquid drops on ceramics or glass and then raised by 28% (the median by which the solid metals' calculated surface energies exceed their liquids' measured surface tensions), and were 0.76 J/m² too high on average, most of all on nitrides, SiC and diamond, and their differences were worse than predicting none (1.04 against 0.54 J/m²). The dipole is unchecked. Where two metals' barriers were calculated to differ by 0.65 eV or more, the measured difference was typically a third of that, so a ranking of metals is the calculation's, and may not hold in real contacts. The 25 electron barriers that were calculated at 0.6 eV or less, with 1.5 eV or more for holes, were 0.5 eV too low on average. About a fifth of the library was added after this comparison: most of its magnets, ordered alloys and semimetals, every crystal of over 24 atoms, and those with Pr, Nd or a noble gas. Eleven electron barriers with those metals, seven of them Cr's, were then 0.77 eV off, or 0.43 without Cr on BN, which was 2.2 eV too low. Three more were stopped unfinished.", "properties": {"electron barrier": {"bar": "missed, with an error in a change of substrate of 0.63 eV, against a bar of 0.40 and 1.31 for predicting no change", "least_change_taken_as_resolved": "0.65 eV"}, "hole barrier": {"bar": "missed, with an error in a change of substrate of 0.80 eV, against a bar of 0.40 and 1.71 for predicting no change", "least_change_taken_as_resolved": "0.8 eV"}}, "failed": {"a barrier's change between two metals on one substrate": "an error of 0.44 eV, against a bar of 0.40 and 0.38 for predicting no change", "work of separation": "an error in a change of 1.04 J/m², against a bar of 0.45 and 0.54 for predicting no change"}}, "known_limit": "Against measurements of liquid metals on crystals with a gap, this method's works of separation did worse than predicting no change. They are those of ideal, clean faces, and can be many times the measured ones, above all on diamond, SiC and nitrides.", "warnings": ["Nothing tests how far the two crystals would react in time, or whether this interface could be grown. Other faces, endings or oxygen contents can give very different values."], "caution": "Some of these results are doubtful; see the notes after them.", "substrate": {"formula": "HfSe2", "space_group": "P-3m1", "lattice_lengths_A": [3.755, 3.755, 6.19], "face": "(0001)", "cells_in_the_ending": 1, "outer_planes_before_relaxing": "Se, Hf at 1.6 Å", "on_the_relaxed_bare_face": "each element's outermost atom lies at a depth of 0.0 Å for Se and 1.6 Å for Hf", "hse06_gap_eV": 1.0, "r2scan_rvv10_gap_without_spin_orbit_coupling_eV": 0.78, "spin_orbit_coupling_included": true, "bare_ionisation_energy_eV": 5.87, "bare_electron_affinity_eV": 4.87}, "film": {"formula": "RuAl", "space_group": "Pm-3m", "lattice_lengths_A": [2.979, 2.979, 2.979], "face": "(111)", "cells_in_the_ending": 1, "outer_planes_before_relaxing": "Ru, Al at 0.9 Å, Ru at 1.7 Å, Al at 2.6 Å", "on_the_relaxed_bare_face": "each element's outermost atom lies at a depth of 0.0 Å for Ru and 0.5 Å for Al", "note": "The lattice lengths are the unstrained crystal's, and the bare levels the strained film's.", "bare_work_function_eV": 4.74}, "fit": "3 cells of RuAl(111) on 4 of HfSe₂(0001), with [11-2] along [11-20], in 48.8 Å² and 90 atoms; the film is strained by +2.9% and +2.9% in the plane and −1.4% along its normal", "values": {"electron_barrier_eV": 0.16, "hole_barrier_eV": 0.84, "work_of_separation_J_per_m2": 1.35, "shortest_distance_across_A": 2.33, "interface_dipole_eV": -0.29}, "standard_errors": {"electron_barrier_eV": 0.2, "hole_barrier_eV": 0.2, "interface_dipole_eV": 0.2}, "definitions": {"electron_barrier_eV": "The substrate's conduction edge less the Fermi level.", "hole_barrier_eV": "The Fermi level less the substrate's valence edge.", "work_of_separation_J_per_m2": "The energy to part the interface into two relaxed slabs, with the film still strained.", "shortest_distance_across_A": "The shortest distance between an atom of the substrate and one of the film.", "interface_dipole_eV": "How far joining raises the film's levels against the substrate's, from where a common vacuum level puts them.", "standard_errors": "Rough allowances for tied endings, a field in a slab, charge in r²SCAN's bands or a semimetal's gap on the k-mesh. They aren't statistical, and leave out the method's own error."}, "search": ["the learned potential PET-MAD, with D3's dispersion, relaxed 32 placings of 2 pairs of endings, and has a work of separation of 1.57 J/m² for this one", "HfSe₂ ends, before relaxing and in one cell of its face, in Se, Hf at 1.6 Å", "RuAl ends, before relaxing and in one cell of its face, in Ru, Al at 0.9 Å, Ru at 1.7 Å, Al at 2.6 Å"], "other_endings": ["in the same DFT with RuAl ending in Al, Ru at 0.9 Å, Al at 1.7 Å, Ru at 2.6 Å, which ranks 0.58 J/m² behind: electron barrier 0.15 eV, hole barrier 0.85 eV, dipole −0.38 eV and work of separation 0.87 J/m², with a bare work function of 4.63 eV for RuAl and Al–Se nearest across (its joined cell's furthest atom, of Al, moved 0.28 Å; less sure, for charge in r²SCAN's own bands)"], "bonding": "shortest distance across 2.33 Å (Ru–Se, the film's atom first); contacts within 1.17 times their covalent radii and 0.7 Å of both atoms' shortest: Ru–Se 14.3 per nm² at 2.33–2.67 Å, Al–Se 6.1 per nm² at 2.71–2.79 Å, Ru–Hf 2.0 per nm² at 3.08 Å", "structure": {"cell_A": [[7.51, 0.0, 0.0], [-3.755, 6.503, 0.0], [0.0, 0.0, 48.0]], "symbols": "Se Hf Se Se Hf Se Se Hf Se Se Hf Se Se Hf Se Se Hf Se Se Hf Se Se Hf Se Se Hf Se Se Hf Se Se Hf Se Se Hf Se Se Hf Se Se Hf Se Se Hf Se Se Hf Se Al Ru Al Ru Al Ru Al Ru Al Ru Al Ru Al Ru Al Ru Al Ru Al Ru Al Ru Al Ru Al Ru Al Ru Al Ru Al Ru Al Ru Al Ru Al Ru Al Ru Al Ru", "substrate_atoms": 48, "positions_from_the_learned_potential_A": [[1.87, 1.08, 6.9], [3.75, 6.5, 8.45], [-0.0, 2.17, 10.0], [1.88, 1.08, 13.11], [0.0, 0.0, 14.66], [-0.0, 2.17, 16.22], [1.88, 1.08, 19.3], [0.0, 0.0, 20.85], [-0.0, 2.17, 22.41], [1.9, 1.08, 25.46], [-3.73, 6.49, 27.0], [0.05, 2.13, 28.63], [-0.0, 4.33, 6.9], [5.63, 3.25, 8.45], [-1.88, 5.42, 10.0], [-0.0, 4.34, 13.11], [-1.88, 3.25, 14.66], [-1.88, 5.42, 16.22], [-0.0, 4.34, 19.3], [-1.88, 3.25, 20.85], [-1.88, 5.42, 22.41], [0.04, 4.4, 25.44], [-1.77, 3.3, 26.99], [-1.86, 5.45, 28.65], [5.63, 1.08, 6.9], [-0.0, 6.5, 8.45], [3.75, 2.17, 10.0], [5.63, 1.08, 13.11], [3.75, 0.0, 14.66], [3.75, 2.17, 16.22], [5.63, 1.08, 19.3], [3.75, 0.0, 20.85], [3.75, 2.17, 22.41], [5.67, 1.1, 25.48], [3.78, 0.03, 27.0], [3.81, 2.28, 28.44], [3.75, 4.33, 6.9], [1.87, 3.25, 8.45], [1.88, 5.42, 10.0], [3.75, 4.34, 13.11], [1.88, 3.25, 14.66], [1.88, 5.42, 16.22], [3.75, 4.34, 19.3], [1.88, 3.25, 20.85], [1.88, 5.42, 22.41], [3.8, 4.34, 25.46], [1.88, 3.27, 26.93], [1.88, 5.39, 28.62], [1.14, 1.98, 41.1], [-0.12, 4.15, 40.42], [-1.37, 6.32, 39.55], [1.13, 1.98, 38.68], [-0.12, 4.15, 37.87], [-1.37, 6.32, 37.01], [1.13, 1.98, 36.17], [-0.12, 4.15, 35.32], [-1.36, 6.34, 34.46], [1.12, 1.97, 33.66], [-0.12, 4.13, 32.74], [-1.35, 6.36, 31.83], [0.95, 2.04, 31.2], [3.46, 1.65, 30.68], [4.89, 4.15, 41.1], [3.64, 6.32, 40.42], [6.14, 1.98, 39.55], [4.89, 4.15, 38.68], [3.64, 6.32, 37.87], [6.14, 1.98, 37.01], [4.89, 4.15, 36.17], [3.63, 6.32, 35.32], [6.14, 1.98, 34.45], [4.92, 4.2, 33.66], [3.62, 6.31, 32.76], [6.05, 1.96, 31.89], [4.86, 4.12, 31.17], [-0.21, 4.21, 30.13], [1.14, 6.32, 41.1], [3.64, 1.98, 40.42], [2.39, 4.15, 39.55], [1.13, 6.32, 38.68], [3.64, 1.98, 37.87], [2.38, 4.15, 37.01], [1.13, 6.32, 36.17], [3.64, 1.99, 35.4], [2.38, 4.16, 34.45], [1.12, 6.3, 33.65], [3.68, 2.06, 33.02], [2.41, 4.07, 31.89], [1.28, 6.19, 31.18], [3.73, 6.34, 30.1]], "relaxed_positions_A": [[1.87, 1.08, 6.9], [3.75, 6.5, 8.45], [-0.0, 2.17, 10.0], [1.88, 1.08, 13.11], [0.0, 0.0, 14.66], [0.0, 2.17, 16.22], [1.88, 1.08, 19.3], [0.0, 0.0, 20.85], [0.0, 2.17, 22.41], [1.85, 1.1, 25.48], [-3.78, 6.54, 27.02], [-0.01, 2.17, 28.67], [-0.0, 4.33, 6.9], [5.63, 3.25, 8.45], [-1.88, 5.42, 10.0], [0.0, 4.34, 13.11], [-1.88, 3.25, 14.66], [-1.88, 5.42, 16.22], [0.0, 4.34, 19.3], [-1.88, 3.25, 20.85], [-1.88, 5.42, 22.41], [-0.04, 4.4, 25.48], [-1.88, 3.31, 27.02], [-1.89, 5.44, 28.68], [5.63, 1.08, 6.9], [-0.0, 6.5, 8.45], [3.75, 2.17, 10.0], [5.63, 1.08, 13.11], [3.75, 0.0, 14.66], [3.75, 2.17, 16.22], [5.63, 1.08, 19.3], [3.75, 0.0, 20.85], [3.75, 2.17, 22.41], [5.63, 1.11, 25.49], [3.75, 0.02, 27.04], [3.69, 2.27, 28.48], [3.75, 4.33, 6.9], [1.87, 3.25, 8.45], [1.88, 5.42, 10.0], [3.75, 4.34, 13.11], [1.88, 3.25, 14.66], [1.88, 5.42, 16.22], [3.75, 4.34, 19.3], [1.88, 3.25, 20.85], [1.88, 5.42, 22.41], [3.74, 4.38, 25.47], [1.82, 3.29, 26.97], [1.87, 5.43, 28.68], [1.26, 2.12, 41.16], [0.01, 4.28, 40.48], [-1.25, 6.45, 39.61], [1.26, 2.12, 38.74], [0.0, 4.28, 37.93], [-1.25, 6.45, 37.07], [1.25, 2.12, 36.23], [0.0, 4.28, 35.34], [-1.23, 6.46, 34.5], [1.21, 2.11, 33.69], [0.0, 4.28, 32.77], [-1.15, 6.6, 31.86], [1.1, 2.14, 31.22], [3.87, 1.91, 30.77], [5.01, 4.29, 41.16], [3.76, 6.45, 40.48], [6.26, 2.12, 39.61], [5.01, 4.28, 38.74], [3.76, 6.45, 37.93], [6.26, 2.12, 37.07], [5.01, 4.28, 36.23], [3.77, 6.45, 35.34], [6.25, 2.11, 34.5], [5.04, 4.33, 33.69], [3.76, 6.45, 32.79], [6.08, 2.11, 31.86], [5.05, 4.43, 31.22], [-0.05, 4.29, 30.13], [1.26, 6.45, 41.16], [3.76, 2.12, 40.48], [2.51, 4.29, 39.61], [1.26, 6.45, 38.74], [3.76, 2.12, 37.93], [2.51, 4.28, 37.07], [1.25, 6.45, 36.23], [3.76, 2.12, 35.48], [2.5, 4.3, 34.49], [1.27, 6.43, 33.68], [3.73, 2.18, 33.15], [2.58, 4.15, 31.91], [1.4, 6.22, 31.23], [3.78, 6.5, 30.11]], "largest_force_eV_per_A": 0.079}, "notes_on_the_results": {"warnings": ["The Fermi level has reached r²SCAN's own conduction band, whose carriers hold it back, so the barriers are less sure. The edges are read just behind the relaxed atoms."]}, "run_times": ["structure search with the learned potential PET-MAD and D3 (90 atoms): 137 s on 16 vCPUs (AMD EPYC).", "r²SCAN+rVV10 potentials and edges of a bulk crystal in our DFT code (3 atoms): 3 s on 16 vCPUs (AMD EPYC).", "HSE06 band edges of a bulk crystal in our DFT code (3 atoms): 6 s on 16 vCPUs (AMD EPYC).", "r²SCAN+rVV10 relaxation of a slab in our DFT code, 5 runs (42 to 90 atoms): 37 to 2,062 s each on 16 vCPUs (AMD EPYC).", "r²SCAN+rVV10 single point of a slab in our DFT code, 5 runs (42 to 90 atoms): 36 to 593 s each on 16 vCPUs (AMD EPYC)."]}